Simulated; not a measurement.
{"property": "ideal shear strength", "host": "CoAl", "host_structure": "B2", "load": "shear on (0 0 1) along [1 0 0]", "series": ["Ideal strengths of B2 CoAl", "The ideal strength of B2 crystals in shear on (0 0 1) along [1 0 0]"], "definition": "The crystal's (0 0 1) planes, whose normal is z, are sheared evenly towards [1 0 0], which is x, with its atoms and the other five stresses relaxed. The ideal strength is the first peak of the true stress against the engineering strain, along a path that keeps the cell's periodicity and the symmetry that the load leaves. It is an upper bound for a crystal with no defects, and real ones usually fail far below it.", "method": "r²SCAN, PBEsol and RPBE each relaxed the crystal and followed its own path, in VASP 6.6.1 (a patched build), in a cell of 2 atoms with 6,750 k-points and Methfessel–Paxton smearing of 0.2 eV. All values are from plane waves to 600 eV and the PAW datasets Co_sv_GW and Al. Stresses were corrected for the basis's Pulay stress. An optimiser of ours relaxed whatever the load's symmetry leaves free, until what was left should change the stress by about 1% or 0.02 GPa, though a point, even the peak, can be some 6% high where the crystal is about to give way. The highest point was then nudged, within that symmetry, and relaxed again more tightly. A fall of under 2% or 0.12 GPa isn't counted as a peak. The peak is the highest calculated point, so its strain can be off by half a step, and its stress can be about 2% low. The runs had no spin. r²SCAN's path was tested near its highest stress, and further back if it was unstable there. The test took the phonons by finite displacements (Phonopy), at the 16 wavevectors of a supercell of 32 atoms with 160 k-points, and long waves in every direction from the elastic constants under that stress. It misses instabilities at other wavevectors, and any that has healed by that strain. Wavevectors are in the conventional cell's reciprocal vectors. There is no spin–orbit coupling, zero-point motion or temperature.", "known_errors": "On the cases calculated so far, the main method missed its check against published measurements, most of them taken from abstracts or at second hand: a crystal's lowest limit in shear differed from the stress at an indenter's first pop-in by 38% (1.9 GPa) at the median of 22 crystals, and was the higher in 12, and the order was right in 83% of the pairs whose measurements differ by over 30%. In a sample of cases, a finer k-mesh with less smearing moved most peaks by under 1%, but several metals' by up to 7%. Where a curve pauses, the mesh can also decide whether that pause counts as the first peak, and so change the value severalfold. Single points in a second code, our DFT code, on the same structures gave most peak stresses within 2%, and all over 1 GPa within 6%. A metal's first slope is less certain than its peak. ", "doubts": ["Some of these results are doubtful; see the notes after them."], "peak_stress_GPa": {"r2SCAN": 30.8, "PBEsol": 28.0, "RPBE": 24.4}, "agreement": "The methods span 6.4 GPa, or 23% of their mean size.", "strain_at_the_peak_percent": {"r2SCAN": 28.0, "PBEsol": 28.0, "RPBE": 28.0}, "how_the_path_ends": {"r2SCAN, PBEsol and RPBE": "The stress passes through a smooth peak."}, "earlier_instability": "In r²SCAN no tested phonon or long wave is clearly unstable at a strain of 24.5%, where the stress is 97% of its highest.", "peak_stress_over_modulus_under_this_load_r2SCAN": 0.187, "unstrained_crystal": {"space_group": "Pm-3m (221)", "conventional_cell_to_which_the_indices_refer": {"r2SCAN": {"a_ang": 2.82}, "PBEsol": {"a_ang": 2.824}, "RPBE": {"a_ang": 2.873}}, "modulus_under_this_load_from_the_elastic_constants_r2SCAN_GPa": 165, "the_same_from_a_parabola_through_the_path's_first_three_points_r2SCAN_GPa": 165, "structure_r2SCAN": {"cell_ang": [[2.82, 0.0, 0.0], [0.0, 2.82, 0.0], [0.0, 0.0, 2.82]], "atoms_ang": ["Co 0.000 0.000 0.000", "Al 1.410 1.410 1.410"]}}, "path_r2SCAN": {"columns": ["strain_percent", "stress_GPa", "energy_meV_per_atom", "volume_change_percent", "strain_along_z_percent", "the_Co–Al_bond_that_stretches_most_ang"], "rows": ["0.0 | 0.0 | 0.0 | 0.0 | 0.0 | 2.442", "1.4 | 2.31 | 1.1 | 0.0 | 0.0 | 2.454", "3.5 | 5.75 | 7.0 | 0.1 | 0.1 | 2.472", "7.0 | 11.3 | 28.0 | 0.4 | 0.3 | 2.503", "10.5 | 16.5 | 62.4 | 0.9 | 0.7 | 2.537", "14.0 | 21.1 | 109.0 | 1.6 | 1.3 | 2.573", "17.5 | 25.0 | 166.6 | 2.4 | 2.2 | 2.61", "21.0 | 28.1 | 233.4 | 3.5 | 3.6 | 2.649", "24.5 | 30.0 | 306.8 | 4.8 | 5.6 | 2.69", "28.0 | 30.8 | 384.5 | 6.2 | 8.0 | 2.733", "31.5 | 30.5 | 463.0 | 7.7 | 11.0 | 2.778", "35.0 | 29.4 | 539.7 | 9.3 | 14.9 | 2.825"]}, "tests_of_stability_r2SCAN": {"columns": ["strain_percent", "lowest_phonon", "stiffness_of_the_softest_long_wave_GPa"], "rows": ["24.5 | 2.70 THz at Γ | 20.1"]}, "path_PBEsol_strain_percent_and_stress_GPa": "0.0 0.0; 1.4 2.13; 3.5 5.31; 7.0 10.4; 10.5 15.2; 14.0 19.4; 17.5 23.0; 21.0 25.7; 24.5 27.3; 28.0 28.0; 31.5 27.0", "path_RPBE_strain_percent_and_stress_GPa": "0.0 0.0; 1.4 1.9; 3.5 4.72; 7.0 9.27; 10.5 13.5; 14.0 17.2; 17.5 20.3; 21.0 22.6; 24.5 23.9; 28.0 24.4; 31.5 23.6", "at_the_highest_stress_r2SCAN": {"space_group": "P2/m (10)", "stresses_xx_yy_zz_yz_xz_xy_GPa_tension_positive": [0.0, 0.01, 0.02, 0.0, 30.8, 0.0], "bonds_in_the_cell_with_their_lengths_unstrained_and_here_ang": ["4 Co–Al: 2.44 to 2.73", "1 Co–Co: 2.82 to 3.15", "1 Al–Al: 2.82 to 3.15", "1 Co–Co: 2.82 to 2.85", "1 Al–Al: 2.82 to 2.85", "1 Co–Co: 2.82 to 2.74", "1 Al–Al: 2.82 to 2.74", "4 Co–Al: 2.44 to 2.30"], "structure": {"cell_ang": [[2.744, 0.0, 0.0], [0.0, 2.849, 0.0], [0.79, 0.0, 3.046]], "atoms_ang": ["Co 0.000 0.000 0.000", "Al 1.767 1.425 1.523"]}}, "notes_on_the_results": {"doubts": ["At the highest stress, r²SCAN has a state with moments of up to 0.37 μB that is 12.9 meV an atom lower. On the same structure its stress is about 30.4 GPa, against 30.8 without spin.", "That order isn't included."]}, "run_times": ["r²SCAN relaxation of the crystal, in VASP (2 atoms): 185 s on 16 vCPUs (Intel Xeon).", "r²SCAN relaxations along the path, in VASP, 2 runs (2 atoms): 903 to 1,306 s each on 16 vCPUs (AMD EPYC, Intel Xeon).", "r²SCAN single point at the peak, and a trial of moments, in VASP (2 atoms): 318 s on 16 vCPUs (AMD EPYC).", "r²SCAN phonons and stiffness of the unstrained crystal, in VASP (32 atoms): 1,684 s on 32 vCPUs (AMD EPYC).", "r²SCAN phonons and stiffness of the strained crystal, in VASP (32 atoms): 8,244 s on 32 vCPUs (Intel Xeon).", "PBEsol relaxation of the crystal, in VASP (2 atoms): 27 s on 16 vCPUs (Intel Xeon).", "PBEsol relaxations along the path, in VASP (2 atoms): 672 s on 16 vCPUs (Intel Xeon).", "RPBE relaxation of the crystal, in VASP (2 atoms): 32 s on 16 vCPUs (Intel Xeon).", "RPBE relaxations along the path, in VASP (2 atoms): 829 s on 16 vCPUs (AMD EPYC)."]}